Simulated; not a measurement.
{"material": "P4/mmm TiAl(101) on P4₂/mnm SnO₂(101)", "family": "metals on semiconductors and insulators", "design": {"substrate": "SnO2", "film": "TiAl", "fit": 1}, "method": "One abrupt interface between two stoichiometric slabs in vacuum, at 0 K, with the film strained to the substrate. Indices are on the axes of each space group's standard setting. Each crystal was relaxed beforehand in r²SCAN+rVV10 in VASP. The learned potential PET-MAD ranked its faces and endings, and with D3 chose the arrangement, and but for magnetic metals and some other magnets set the film's thinning and inner displacements and each slab's far face, which DFT holds as they are. r²SCAN+rVV10 in our DFT code (PAW, 480 eV, dipole correction) relaxed up to 6 Å on each side of the interface, and the same atoms of each slab alone, for up to three pairs of endings. The values are those of the pair with the highest work of separation less the cost of its two cuts, which is the potential's less what the bare slabs gain in DFT. Band edges are those of the unstrained bulk crystals in HSE06, plus any spin–orbit shift from r²SCAN in VASP, lined up by the atoms' potentials in each slab's middle, and followed to the interface along any field there.", "check_against_measurements": {"summary": "The barriers were compared with published measurements on 249 pairs, whatever face was measured and with a pair's two barriers related by its measured gap, and were 0.45 eV off for electrons and 0.53 for holes (root mean square), with the largest misses on wide gaps. Their differences between two substrates under one metal beat predicting none, though for electrons only narrowly without the gaps of over 5 eV, but those between two metals on one substrate didn't: they were 0.44 eV off against 0.38, though 70% of those measured at 0.2 eV or more had the right sign. The works were compared with those of 62 pairs, mostly from liquid drops on ceramics or glass and then raised by 28% (the median by which the solid metals' calculated surface energies exceed their liquids' measured surface tensions), and were 0.76 J/m² too high on average, most of all on nitrides, SiC and diamond, and their differences were worse than predicting none (1.04 against 0.54 J/m²). The dipole is unchecked. Where two metals' barriers were calculated to differ by 0.65 eV or more, the measured difference was typically a third of that, so a ranking of metals is the calculation's, and may not hold in real contacts. The 25 electron barriers that were calculated at 0.6 eV or less, with 1.5 eV or more for holes, were 0.5 eV too low on average. About a fifth of the library was added after this comparison: most of its magnets, ordered alloys and semimetals, every crystal of over 24 atoms, and those with Pr, Nd or a noble gas. Eleven electron barriers with those metals, seven of them Cr's, were then 0.77 eV off, or 0.43 without Cr on BN, which was 2.2 eV too low. Three more were stopped unfinished.", "properties": {"electron barrier": {"bar": "missed, with an error in a change of substrate of 0.63 eV, against a bar of 0.40 and 1.31 for predicting no change", "least_change_taken_as_resolved": "0.65 eV"}, "hole barrier": {"bar": "missed, with an error in a change of substrate of 0.80 eV, against a bar of 0.40 and 1.71 for predicting no change", "least_change_taken_as_resolved": "0.8 eV"}}, "failed": {"a barrier's change between two metals on one substrate": "an error of 0.44 eV, against a bar of 0.40 and 0.38 for predicting no change", "work of separation": "an error in a change of 1.04 J/m², against a bar of 0.45 and 0.54 for predicting no change"}}, "known_limit": "Against measurements of liquid metals on crystals with a gap, this method's works of separation did worse than predicting no change. They are those of ideal, clean faces, and can be many times the measured ones, above all on diamond, SiC and nitrides.", "warnings": ["Nothing tests how far the two crystals would react in time, or whether this interface could be grown. Other faces, endings or oxygen contents can give very different values."], "caution": "Some of these results are doubtful; see the notes after them.", "substrate": {"formula": "SnO2", "space_group": "P4_2/mnm", "lattice_lengths_A": [4.752, 4.752, 3.205], "face": "(101)", "cells_in_the_ending": 1, "outer_planes_before_relaxing": "O₂, Sn₂ at 0.8 Å, O₂ at 1.6 Å, O₂ at 2.7 Å", "on_the_relaxed_bare_face": "each element's outermost atom lies at a depth of 0.0 Å for O and 0.9 Å for Sn", "hse06_gap_eV": 2.85, "r2scan_rvv10_gap_without_spin_orbit_coupling_eV": 1.75, "spin_orbit_coupling_included": true, "bare_ionisation_energy_eV": 8.7, "bare_electron_affinity_eV": 5.85}, "film": {"formula": "TiAl", "space_group": "P4/mmm", "lattice_lengths_A": [2.806, 2.806, 4.061], "face": "(101)", "cells_in_the_ending": 1, "outer_planes_before_relaxing": "TiAl, TiAl at 2.3 Å", "on_the_relaxed_bare_face": "each element's outermost atom lies at a depth of 0.0 Å for Al and 0.1 Å for Ti", "note": "The lattice lengths are the unstrained crystal's, and the bare levels the strained film's.", "bare_work_function_eV": 4.49}, "fit": "2 cells of TiAl(101) on 1 of SnO₂(101), with [10-1] along [010], in 27.2 Å² and 62 atoms; the film is strained by +2.1% and −3.7% in the plane and +0.1% along its normal", "values": {"electron_barrier_eV": -0.38, "hole_barrier_eV": 3.23, "work_of_separation_J_per_m2": 4.81, "shortest_distance_across_A": 1.79, "interface_dipole_eV": -0.98}, "standard_errors": {"electron_barrier_eV": 0.38, "hole_barrier_eV": 0.38, "interface_dipole_eV": 0.38}, "definitions": {"electron_barrier_eV": "The substrate's conduction edge less the Fermi level.", "hole_barrier_eV": "The Fermi level less the substrate's valence edge.", "work_of_separation_J_per_m2": "The energy to part the interface into two relaxed slabs, with the film still strained.", "shortest_distance_across_A": "The shortest distance between an atom of the substrate and one of the film.", "interface_dipole_eV": "How far joining raises the film's levels against the substrate's, from where a common vacuum level puts them.", "standard_errors": "Rough allowances for tied endings, a field in a slab, charge in r²SCAN's bands or a semimetal's gap on the k-mesh. They aren't statistical, and leave out the method's own error."}, "search": ["the learned potential PET-MAD, with D3's dispersion, relaxed 32 placings, and has a work of separation of 4.76 J/m² for this one", "SnO₂ ends, before relaxing and in one cell of its face, in O₂, Sn₂ at 0.8 Å, O₂ at 1.6 Å, O₂ at 2.7 Å", "TiAl ends, before relaxing and in one cell of its face, in TiAl, TiAl at 2.3 Å", "TiAl's (101) is (111) on the fcc-like axes that are often used for it"], "other_endings": [], "bonding": "shortest distance across 1.79 Å (Al–O, the film's atom first); contacts within 1.17 times their covalent radii and 0.7 Å of both atoms' shortest: Al–O 7.3 per nm² at 1.79–1.84 Å, Ti–O 14.7 per nm² at 1.92–1.96 Å", "structure": {"cell_A": [[4.752, 0.0, 0.0], [0.0, 5.732, 0.0], [0.0, 0.0, 43.2]], "symbols": "O O Sn Sn O O O O Sn Sn O O O O Sn Sn O O O O Sn Sn O O O O Sn Sn O O O O Sn Sn O O O O Sn Sn O O Ti Al Ti Al Ti Al Ti Al Ti Al Ti Al Ti Al Ti Al Ti Al Ti Al", "substrate_atoms": 42, "positions_from_the_learned_potential_A": [[1.49, 3.85, 6.96], [0.88, 0.99, 6.96], [0.18, 5.09, 7.84], [2.19, 2.23, 7.84], [3.29, 0.51, 8.53], [3.84, 3.38, 8.54], [1.46, 2.03, 9.72], [0.92, 4.89, 9.72], [4.72, 3.22, 10.44], [2.41, 0.36, 10.44], [3.3, 4.43, 11.26], [3.82, 1.57, 11.26], [1.45, 0.23, 12.29], [0.92, 3.1, 12.29], [0.0, 1.44, 13.1], [2.38, 4.3, 13.1], [3.3, 2.64, 13.92], [3.83, 5.51, 13.92], [1.45, 4.17, 14.95], [0.92, 1.31, 14.95], [0.0, 5.38, 15.76], [2.38, 2.51, 15.76], [3.3, 0.85, 16.57], [3.83, 3.71, 16.57], [1.45, 2.38, 17.61], [0.92, 5.25, 17.61], [0.0, 3.58, 18.42], [2.38, 0.72, 18.42], [3.3, 4.79, 19.23], [3.83, 1.92, 19.23], [1.46, 0.58, 20.28], [0.91, 3.45, 20.28], [4.74, 1.77, 21.06], [2.38, 4.64, 21.05], [3.33, 3.01, 21.9], [3.8, 0.14, 21.9], [1.51, 4.51, 22.95], [0.85, 1.64, 22.97], [4.75, 5.63, 23.74], [2.37, 2.79, 23.74], [2.51, 0.38, 25.85], [4.56, 3.22, 25.98], [1.8, 4.68, 36.11], [4.2, 0.38, 36.24], [3.4, 4.68, 33.83], [1.02, 0.38, 33.85], [0.23, 4.68, 31.54], [2.61, 0.39, 31.54], [1.85, 4.68, 29.26], [4.2, 0.39, 29.18], [3.55, 4.74, 26.68], [1.11, 0.4, 27.05], [1.8, 1.82, 36.11], [4.2, 3.25, 36.24], [3.4, 1.82, 33.83], [1.02, 3.25, 33.85], [0.23, 1.82, 31.54], [2.61, 3.25, 31.54], [1.85, 1.82, 29.27], [4.22, 3.25, 29.22], [3.46, 1.82, 26.71], [1.24, 3.26, 27.08]], "relaxed_positions_A": [[1.49, 3.85, 6.96], [0.88, 0.99, 6.96], [0.18, 5.09, 7.84], [2.19, 2.23, 7.84], [3.29, 0.51, 8.53], [3.84, 3.38, 8.54], [1.46, 2.03, 9.72], [0.92, 4.89, 9.72], [4.72, 3.22, 10.44], [2.41, 0.36, 10.44], [3.3, 4.43, 11.26], [3.82, 1.57, 11.26], [1.45, 0.23, 12.29], [0.92, 3.1, 12.29], [0.0, 1.44, 13.1], [2.38, 4.3, 13.1], [3.3, 2.64, 13.92], [3.83, 5.51, 13.92], [1.45, 4.17, 14.95], [0.92, 1.31, 14.95], [0.0, 5.38, 15.76], [2.38, 2.51, 15.76], [3.3, 0.85, 16.57], [3.83, 3.71, 16.57], [1.45, 2.38, 17.61], [0.92, 5.25, 17.61], [0.0, 3.58, 18.42], [2.38, 0.72, 18.42], [3.3, 4.79, 19.23], [3.83, 1.92, 19.23], [1.46, 0.58, 20.27], [0.92, 3.45, 20.27], [4.75, 1.78, 21.07], [2.38, 4.65, 21.07], [3.33, 3.02, 21.89], [3.8, 0.15, 21.9], [1.5, 4.51, 22.94], [0.87, 1.65, 22.96], [4.76, 5.65, 23.75], [2.38, 2.79, 23.74], [2.43, 0.39, 25.76], [4.56, 3.23, 25.94], [1.79, 4.69, 36.05], [4.19, 0.39, 36.18], [3.39, 4.69, 33.78], [1.02, 0.39, 33.8], [0.23, 4.69, 31.48], [2.6, 0.39, 31.48], [1.85, 4.7, 29.18], [4.21, 0.39, 29.12], [3.51, 4.74, 26.57], [1.1, 0.4, 27.02], [1.79, 1.82, 36.05], [4.19, 3.25, 36.18], [3.39, 1.82, 33.78], [1.02, 3.26, 33.8], [0.23, 1.82, 31.48], [2.6, 3.26, 31.48], [1.83, 1.83, 29.19], [4.23, 3.26, 29.18], [3.41, 1.84, 26.64], [1.22, 3.28, 27.03]], "largest_force_eV_per_A": 0.07}, "notes_on_the_results": {"warnings": ["The Fermi level has reached r²SCAN's own conduction band, whose carriers hold it back, so the barriers are less sure. The edges are read just behind the relaxed atoms.", "A negative barrier's size isn't reliable, since the edges were corrected after the charge had settled, and the k-mesh misses the band's extremum. It means that there is little or no barrier, and that the other is about the gap.", "The joined cell has rearranged, moving an atom of O in SnO₂ by 1.8 Å, and another search could end elsewhere.", "The crystals have begun to react or mix, and the values include that. These atoms have lost at least half of their shortest bonds to their own crystal, and are bonded to the other: 2 O of SnO₂ (from Sn to Al)."]}, "run_times": ["structure search with the learned potential PET-MAD and D3 (62 atoms): 163 s on 16 vCPUs (AMD EPYC).", "r²SCAN+rVV10 potentials and edges of a bulk crystal in our DFT code (6 atoms): 6 s on 16 vCPUs (Intel Xeon).", "HSE06 band edges of a bulk crystal in our DFT code (6 atoms): 5 s on 16 vCPUs (AMD EPYC).", "r²SCAN+rVV10 relaxation of a slab in our DFT code, 3 runs (20 to 62 atoms): 30 to 93 s each on 16 vCPUs (AMD EPYC).", "r²SCAN+rVV10 single point of a slab in our DFT code, 3 runs (20 to 62 atoms): 27 to 121 s each on 16 vCPUs (AMD EPYC, Intel Xeon)."]}